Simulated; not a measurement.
{"formula": "Ba2Ni2Au", "space_group": "Immm", "property": "orbital make-up of the electronic states", "method": {"name": "r²SCAN, with Löwdin's projections of the states", "program": "our DFT code", "known_error": "In our tests on 61 crystals, our DFT code and VASP agreed within 0.05 eV on a centre and 1 point on a share nine times in ten, but another choice of orbitals often changes a share by 10 to 60% of itself, and typically moves a centre by 0.1 eV, or by 0.3 for an early metal's d and 0.7 for a metal's p."}, "notes": ["Our DFT code projects the states on free atoms' orbitals, made orthogonal by Löwdin's method, and our own script averages over energy, so counts and shares are approximate.", "A shell's centre is the mean energy of the middle 80% of its filled states, over all its element's atoms, and its marks are the means around their 10% and 90% points. Its count includes its share of the bonds, so a formally empty shell has one too.", "Energies are from the Fermi level, and states are counted down to −12 eV, or −17 for Ba 5p. A shell may have gaps between its marks, so its centre is a mean and needn't be a level. Weight in a distant band can pull a mark far out, and the centre too.", "Densities of states are of both spins, and are converged to about 5%, except beside narrow peaks and in dips. Those at the Fermi level are averaged over about 0.1 eV, so beside a steep edge they take in its tail.", "The rest of the states lies in shells that aren't named, such as most elements' outer s, or in no orbital, as between the atoms. Most metals' empty p shells aren't projected on, so their neighbours' counts and shares take in part of that weight.", "The empty d shell of Ba is projected on for the shares, and not for the counts.", "The d shell of Ba is wide enough to take in part of the neighbours' states, so its weight at the Fermi level can be too high.", "These states are calculated without spin–orbit coupling, which would split Au 5d and Ba 5p."], "values": {"filled_shells": {"Ba 5p": {"electrons_per_atom": 6.0, "centre_eV": -13.94, "lower_mark_eV": -14.5, "upper_mark_eV": -13.5}, "Ni 3d": {"electrons_per_atom": 9.1, "centre_eV": -1.23, "lower_mark_eV": -2.0, "upper_mark_eV": -0.6}, "Au 5d": {"electrons_per_atom": 9.7, "centre_eV": -4.83, "lower_mark_eV": -5.4, "upper_mark_eV": -4.0}}, "states_at_the_fermi_level_per_eV_per_atom": 0.63, "mean_states_per_eV_per_atom_in_ranges_from_the_fermi_level": {"−1.5 to 0 eV": 2.03, "−0.3 to 0 eV": 0.65, "0 to 0.3 eV": 0.49, "0 to 1.5 eV": 0.67}, "shares_at_the_fermi_level_percent": {"Ni 3d": 38, "Ba 5d": 33, "Au 5d": 5, "the rest": 25}, "states_at_the_fermi_level_per_eV_per_atom_of_its_element": {"Ba 5d": 0.51, "Ni 3d": 0.6, "Au 5d": 0.15}}, "structure": {"cell": {"a": 4.648, "b": 5.556, "c": 9.47}, "sites": [["Ba", "4i", 0, 0, 0.3082], ["Ni", "4g", 0, 0.2186, 0], ["Au", "2b", 0, 0.5, 0.5]], "relaxed_in": "r²SCAN", "starting_structure": "a guess, made by putting other elements into a known structure and scaling its cell"}, "ground_state": {"method": "r²SCAN", "program": "our DFT code", "energy_above_hull_meV_per_atom": 181, "magnetic_order": "none"}, "notes_on_the_results": {"notes": ["Within 1.5 eV of the Fermi level the density of states, per eV and atom and averaged over about 0.1 eV, is highest (3.98) at −1.00 eV. It stays above half of that from −1.88 to −0.63 eV, which reaches beyond those 1.5 eV. Within 1.5 eV of the Fermi level it is lowest (0.43) at +0.20 eV."]}, "run_times": {"this_property": ["Our DFT code, r²SCAN single point with density of states, 2 runs (5 atoms, 9×9×9 k-mesh, 16×16×16 k-mesh for the density of states): 22 to 23 s each on 16 vCPUs (AMD EPYC).", "Of these, the runs added for the analysis of the shells (methods run: r²SCAN) used 6.1 vCPU-minutes.", "Of these, the runs added for the analysis of the Fermi level (methods run: r²SCAN) used 5.9 vCPU-minutes.", "A calculation may also rest on runs that weren't added for it."]}}